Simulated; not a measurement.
{"formula": "Sr5Ge2P6", "space_group": "Pbam", "property": "orbital make-up of the electronic states", "method": {"name": "r²SCAN+rVV10, with Löwdin's projections of the states", "program": "our DFT code", "known_error": "In our tests on 61 crystals, our DFT code and VASP agreed within 0.05 eV on a centre and 1 point on a share nine times in ten, but another choice of orbitals often changes a share by 10 to 60% of itself, and typically moves a centre by 0.1 eV, or by 0.3 for an early metal's d and 0.7 for a metal's p."}, "notes": ["Our DFT code projects the states on free atoms' orbitals, made orthogonal by Löwdin's method, and our own script averages over energy, so counts and shares are approximate.", "A shell's centre is the mean energy of the middle 80% of its filled states, over all its element's atoms, and its marks are the means around their 10% and 90% points. Its count includes its share of the bonds, so a formally empty shell has one too.", "Energies are from the valence-band top, and states are counted down to −17 eV. A shell may have gaps between its marks, so its centre is a mean and needn't be a level. Weight in a distant band can pull a mark far out, and the centre too.", "The shares of the highest filled and the lowest empty state are means over any states that are degenerate with them. Those within 0.3 eV can differ, since a flatter band nearby can outweigh that state.", "The rest of the states lies in shells that aren't named, such as most elements' outer s, or in no orbital, as between the atoms. Most metals' empty p shells aren't projected on, so their neighbours' counts and shares take in part of that weight.", "The empty d shell of Sr is projected on for the shares, and not for the counts.", "The d shell of Sr is wide enough to take in part of the neighbours' states, so its weight in the filled states can be too high."], "caution": "The crystal's structure or ground state is in some doubt; see the notes after the results.", "values": {"filled_shells": {"Ge 4s": {"electrons_per_atom": 1.3, "centre_eV": -9.6, "lower_mark_eV": -12.1, "upper_mark_eV": -6.3}, "Ge 4p": {"electrons_per_atom": 2.5, "centre_eV": null, "lower_mark_eV": null, "upper_mark_eV": -2.6}, "P 3p": {"electrons_per_atom": 4.4, "centre_eV": -2.0, "lower_mark_eV": -4.4, "upper_mark_eV": -0.7}}, "shares_within_0.3_eV_of_the_valence_band_top_percent": {"P 3p": 86, "Sr 4d": 10, "the rest": 3}, "shares_within_0.3_eV_of_the_conduction_band_bottom_percent": {"P 3p": 28, "Sr 4d": 24, "Ge 4s": 18, "Ge 4p": 16, "the rest": 14}, "shares_of_the_highest_filled_state_percent": {"P 3p": 92, "Sr 4d": 6, "the rest": 2}, "shares_of_the_lowest_empty_state_percent": {"Sr 4d": 29, "P 3p": 25, "Ge 4s": 18, "Ge 4p": 11, "the rest": 16}}, "structure": {"cell": {"a": 12.019, "b": 13.649, "c": 4.008}, "sites": [["Sr", "2a", 0, 0, 0], ["Sr", "4g", 0.1203, 0.2383, 0], ["Sr", "4g", 0.1252, 0.571, 0], ["Ge", "4h", 0.2194, 0.9002, 0.5], ["P", "4g", 0.1417, 0.8148, 0], ["P", "4h", 0.0867, 0.397, 0.5], ["P", "4h", 0.1754, 0.0689, 0.5]], "relaxed_in": "r²SCAN+rVV10", "starting_structure": "a guess, made by putting other elements into another crystal's structure, and relaxing or resizing it with learned potentials"}, "ground_state": {"method": "r²SCAN+rVV10", "program": "our DFT code", "energy_above_hull_meV_per_atom": 48, "magnetic_order": "none"}, "notes_on_the_results": {"notes": ["Part of Ge 4p lies far down, among the s bands, which pull its lower mark down to −9.9 eV, and can pull its centre too, which comes out at −4.95 eV, so neither is given as a value.", "The remaining notes are on the crystal's structure and ground state.", "In r²SCAN+rVV10, a gap as narrow as this crystal's is often half the real one, or less."]}, "run_times": {"this_property": ["Our DFT code, r²SCAN+rVV10 single point with density of states, 2 runs (26 atoms, 63 k-points, 280-point k-mesh for the density of states): 72 s each on 16 vCPUs (AMD EPYC).", "Of these, the runs added for the analysis of the shells (methods run: r²SCAN+rVV10) used 19 vCPU-minutes.", "Of these, the runs added for the analysis of the band edges (methods run: r²SCAN+rVV10) used 19 vCPU-minutes.", "A calculation may also rest on runs that weren't added for it."]}}